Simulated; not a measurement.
{"formula": "FrGdSe4", "space_group": "P4/nbm", "property": "altermagnetism and spin splitting", "method": {"name": "r²SCAN+rVV10", "program": "dft", "known_error": "Its classing of a given order agreed with a second analysis for all 137 antiferromagnets in our tests, so it is as sure as the calculated order and structure."}, "notes": ["In the calculated order, spins are opposed in all of the Gd–Gd pairs at 4.46 Å and in none at 6.31 Å. The real crystal's pattern can be another.", "The values leave out spin–orbit coupling.", "The remaining notes are on the crystal's structure and ground state.", "Nearly all the compounds of Fr from which the hull is built are copies of like elements' compounds, so a missing competing phase is likelier than usual.", "r²SCAN+rVV10 can choose the wrong magnetic order, or give one to a crystal that really has none."], "caution": "The crystal's structure or ground state is in some doubt; see the notes after the results.", "values": {"is_altermagnet": false, "largest_spin_moment_within_a_sphere_μB": 7.02}, "structure": {"origin_choice": 2, "cell": {"a": 6.307, "c": 9.097}, "sites": [["Fr", "2a", 0.25, 0.25, 0], ["Gd", "2b", 0.25, 0.25, 0.5], ["Se", "8m", 0.1155, 0.8845, 0.3111]], "relaxed_in": "r²SCAN+rVV10", "starting_structure": "a guess, made by putting other elements into another crystal's structure, with its cell estimated from like compounds, by learned potentials and a fit to DFT's volumes"}, "ground_state": {"method": "r²SCAN+rVV10", "program": "dft", "energy_above_hull_meV_per_atom": 0, "magnetic_order": "antiferromagnetic"}, "notes_on_the_results": {"notes": ["It isn't an altermagnet, since an inversion takes one spin's atoms to the other's, which makes the two spins' bands the same at every k-point. None of the orders that were searched is one.", "The remaining notes are on the crystal's structure and ground state.", "At its size, the gap in r²SCAN+rVV10 is typically 20 to 40% too narrow, by our tests, and can be under half the real one."]}}